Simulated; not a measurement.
{"property": "nucleation of a metal on a surface: a small cluster, flat against heaped", "metal": "Mg", "atoms": 6, "substrate": "bare TiC(100)", "series": ["Mg clusters on bare TiC(100), by the number of atoms", "Clusters of 6 atoms on bare TiC(100), by the metal", "Clusters of 6 Mg atoms, by the substrate"], "slab": "The slab was cut from the bulk crystal, with 4 atomic layers. The lowest 2 are held at the bulk's places. Its cell has 104 atoms. ", "method": "Plane-wave PAW DFT, with a dipole correction, a 3×3 k-mesh and 0.15 eV of Gaussian smearing, from which the energies are extrapolated to none. r²SCAN+rVV10 (cutoff 450 eV) chose the structures. RPBE (420 eV) and PBEsol (420 eV) relaxed those again wherever they give a value, with no wider search. All are on r²SCAN+rVV10's lattice. In the DFT code each final energy had a search for lower electronic states with collinear spins, which doesn't try every magnetic order. There is no spin–orbit, zero-point or thermal term, and no vibrations were calculated. The free atom is in each method's lowest state, which needn't be the real atom's.", "search": "The learned potentials PET-MAD-S v1.6.0 and PET-OMat-S v1.0.0 (with D3) and a third one relaxed 530 random, grown and altered starts, and any that split or came within 4.3 Å of its periodic image was dropped. r²SCAN+rVV10 at 450 eV on a 2×2 k-mesh shifted off Γ began to relax 21 of their low structures, and went on with 6, of which 2 had the full settings. A potential also chose some of the relaxations' steps, but every structure here ends on DFT's own forces (at most 0.06 eV/Å, or 0.08 in the other relaxed methods).", "definitions": "A cluster is heaped if an atom sits on top of others, or stands over 1.2 Å above one and clearly further from the slab, so an upright one counts. Any other is called flat, and can be tilted, puckered or even three-dimensional. Either may be a saddle. One under which a bond of the slab has parted counts apart, as reacted. Reactions, alloying and defects weren't searched for. But for their difference, the energies are of the lower of flat and heaped, and a positive binding is a gain.", "known_errors": "This method missed our own marks against measurements. In r²SCAN+rVV10, dimers' binding on metals had a median error of 47% (0.09 eV; always guessing the measured median gives 34%), too strong in 6 of 14, with the right sign in 10 of 11 changes over 0.1 eV. Lone atoms' binding, nearly all on metals, had a median error of 26% (0.53 eV; always guessing the measured median gives 15%), too strong in 21 of 26, with the right sign in 48 of 62 changes over 0.1 eV. Whether the flat cluster of six is the lower gave the observed wetting in 50 of 59 pairs, and wrongly said 'wets' in 9 and 'does not wet' in 0, while guessing that metals alone are wetted gets 50. No nitride, silica or passivated face was among these. A search of twice the effort from another seed, on 25 random pairs of this sort, ended over 0.1 eV lower for 8 of 129 structures and as much higher for 1 (by at most 1.2 eV, or 11% of that one's binding against free atoms). It found 6 forms that the first hadn't, and missed 3. With a denser mesh (and a metal one layer thicker) or a wider sheet, the binding per atom of 12 clusters of four against free atoms moved by at most 0.09 eV (2%). Heaped less flat moved by at most 0.11 eV (10% of its mean size), but for one case whose new search missed the lowest heap, by 2.0 eV.", "doubts": ["Some of these results are doubtful; see the notes after them."], "energies_eV": {"heaped less flat, for the whole cluster (positive if flat is lower)": {"r²SCAN+rVV10": 0.74, "RPBE": 0.65, "PBEsol": 0.88}, "binding per atom, against lone adatoms": {"r²SCAN+rVV10": 0.57, "RPBE": 0.65, "PBEsol": 0.69}, "binding of the last atom, against a lone adatom": {"r²SCAN+rVV10": 0.89, "RPBE": 1.03, "PBEsol": 1.08}, "energy per atom over the bulk metal": {"r²SCAN+rVV10": 0.08, "RPBE": 0.22, "PBEsol": 0.05}, "binding per atom, against free atoms": {"r²SCAN+rVV10": 1.74, "RPBE": 1.12, "PBEsol": 1.67}, "binding against two clusters, of 4 and 2 atoms": {"r²SCAN+rVV10": 1.0, "RPBE": 0.96, "PBEsol": 1.03}, "binding against two clusters, of 3 and 3 atoms": {"r²SCAN+rVV10": 1.11, "RPBE": 1.1, "PBEsol": 1.28}}, "agreement_on_the_sign": {"heaped less flat, for the whole cluster (positive if flat is lower)": "all 3 methods agree", "binding per atom, against lone adatoms": "all 3 methods agree"}, "structures_in_r²SCAN+rVV10": {"surface_cell_ang": [[11.02, 0.0], [0.0, 11.02]], "flat": {"shape": "planar", "raised_atoms": 0, "distances_between_neighbours_ang": [2.9, 2.9, 2.94, 2.95, 2.96, 3.25, 3.25, 3.46, 3.47], "each_atom's_nearest_in_the_slab_ang": ["C 2.31", "C 2.16", "C 2.21", "C 2.31", "C 2.21", "C 2.16"], "heights_over_the_clean_slab's_highest_atom_but_H_ang": [2.28, 2.18, 2.18, 2.27, 2.18, 2.18], "largest_move_of_a_slab_atom_but_H_ang": 0.1, "atoms'_Hirshfeld_moments_muB": [0.0, 0.0, 0.0, 0.0, 0.0, 0.0], "moment_of_the_cell_muB": 0.4, "work_function_eV": 3.37, "binding_within_the_cluster_lifted_off_and_frozen_eV": 1.75, "binding_of_that_frozen_cluster_to_the_slab_eV": 8.68, "distance_to_its_periodic_image_ang": 5.5, "atoms_from_its_middle_ang": ["Mg -0.22 -1.46 0.06", "Mg 2.40 3.36 -0.03", "Mg 2.74 -0.09 -0.03", "Mg 0.22 1.45 0.06", "Mg -2.73 0.09 -0.03", "Mg -2.41 -3.36 -0.03"], "nearest_slab_atoms_ang": ["C -2.57 -3.83 -2.14", "C 2.56 3.84 -2.13", "C 3.40 -0.42 -2.11", "C -3.41 0.43 -2.11", "C 0.84 1.29 -2.16", "C -0.85 -1.28 -2.16", "Ti -1.27 0.87 -2.34", "Ti 1.26 -0.86 -2.34", "Ti 2.99 1.71 -2.34", "Ti -3.00 -1.70 -2.34", "Ti -0.41 -3.41 -2.32", "Ti 0.39 3.42 -2.32", "C 1.69 -2.98 -2.21", "C -1.70 2.99 -2.21", "Ti 4.68 4.25 -2.33", "Ti -4.69 -4.24 -2.33"]}, "heaped": {"shape": "three-dimensional", "raised_atoms": 1, "distances_between_neighbours_ang": [2.86, 2.87, 2.93, 2.96, 3.0, 3.0, 3.01, 3.01, 3.2, 3.82], "each_atom's_nearest_in_the_slab_ang": ["C 2.17", "C 2.21", "C 2.16", "Ti 4.29", "C 2.17", "C 2.17"], "heights_over_the_clean_slab's_highest_atom_but_H_ang": [2.23, 2.25, 2.19, 4.19, 2.21, 2.21], "largest_move_of_a_slab_atom_but_H_ang": 0.08, "atoms'_Hirshfeld_moments_muB": [0.0, 0.0, -0.2, 0.4, 0.1, 0.1], "moment_of_the_cell_muB": 0.8, "work_function_eV": 3.61, "binding_within_the_cluster_lifted_off_and_frozen_eV": 2.24, "binding_of_that_frozen_cluster_to_the_slab_eV": 7.45, "distance_to_its_periodic_image_ang": 6.4, "atoms_from_its_middle_ang": ["Mg 2.73 0.93 -0.32", "Mg -1.57 0.13 -0.30", "Mg -2.88 -2.50 -0.36", "Mg 0.67 0.53 1.64", "Mg 0.85 -1.65 -0.34", "Mg 0.21 2.56 -0.34"], "nearest_slab_atoms_ang": ["C -3.26 -2.63 -2.48", "C 1.01 -1.77 -2.49", "C 0.14 2.52 -2.50", "C 2.72 0.79 -2.48", "C -1.56 -0.03 -2.50", "Ti -1.11 -2.20 -2.66", "Ti 0.57 0.38 -2.64", "Ti -1.99 2.10 -2.65", "Ti 2.29 2.95 -2.63", "Ti -0.28 4.64 -2.68", "Ti 4.84 1.23 -2.67", "Ti -3.69 -0.45 -2.65", "Ti -2.82 -4.74 -2.67", "Ti 3.15 -1.34 -2.65", "Ti 1.44 -3.89 -2.67"]}}, "lone_adatom": {"binding_against_the_free_atom_eV": {"r²SCAN+rVV10": 1.17, "RPBE": 0.46, "PBEsol": 0.98}, "in_r²SCAN+rVV10": {"each_atom's_nearest_in_the_slab_ang": ["C 2.14"], "heights_over_the_clean_slab's_highest_atom_but_H_ang": [2.23], "largest_move_of_a_slab_atom_but_H_ang": 0.09, "bader_charge_e": 0.84, "atoms'_Hirshfeld_moments_muB": [0.7], "moment_of_the_cell_muB": 1.0, "work_function_eV": 4.09}}, "free_atom's_unpaired_electrons": {"r²SCAN+rVV10": 0.0, "RPBE": 0.0, "PBEsol": 0.0}, "bulk_metal_cohesive_energy_eV": {"r²SCAN+rVV10": 1.82, "RPBE": 1.33, "PBEsol": 1.72}, "clean_slab_in_r²SCAN+rVV10": {"work_function_eV": 4.5}, "other_runs": "Those of the lone adatom, the clean slab and the other references are in this pair's record of two atoms, and each smaller cluster's in its own.", "notes_on_the_results": {"doubts": ["With 5 and 6 Mg a learned potential gave a lower structure that came too near its periodic image, such as an endless chain, so a larger cell may hold a lower and longer shape."]}, "run_times": ["relaxations with a learned potential, and not DFT, 5 runs (110 atoms): 1 to 29 s each on one shared H100.", "search for a cluster's structures on the learned potential PET-MAD-S v1.6.0 (110 atoms): 513 s on 8 vCPUs (AMD EPYC).", "search for a cluster's structures on the learned potential PET-OMat-S v1.0.0 (110 atoms): 550 s on 8 vCPUs (AMD EPYC).", "r²SCAN+rVV10 points of a first look at a cluster, in the DFT code, 6 runs (110 atoms): 11 to 15 s each on one H100.", "r²SCAN+rVV10 points of a first look at a cluster (first steps chosen on PET-MAD-S v1.6.0, corrected to them), in the DFT code, 8 runs (110 atoms): 18 to 23 s each on one H100.", "r²SCAN+rVV10 points of a first look at a cluster (first steps chosen on PET-OMat-S v1.0.0, corrected to them), in the DFT code, 7 runs (110 atoms): 17 to 18 s each on one H100.", "r²SCAN+rVV10 points that relax a cluster (first steps chosen on PET-MAD-S v1.6.0, corrected to them), in the DFT code (110 atoms): 22 s on one H100.", "r²SCAN+rVV10 points that relax a cluster (first steps chosen on PET-OMat-S v1.0.0, corrected to them), in the DFT code (110 atoms): 20 s on one H100.", "r²SCAN+rVV10 points that relax a cluster, with the search for lower states, in the DFT code (110 atoms): 75 s on one H100.", "r²SCAN+rVV10 points that relax a cluster, with the search for lower states (first steps chosen on PET-MAD-S v1.6.0, corrected to them), in the DFT code (110 atoms): 109 s on one H100.", "RPBE points that relax a cluster, with the search for lower states, in the DFT code (110 atoms): 33 s on one H100.", "PBEsol points that relax a cluster, with the search for lower states, in the DFT code (110 atoms): 29 s on one H100.", "r²SCAN+rVV10 single points of a cluster lifted off its slab, with the search for lower states, in the DFT code, 2 runs (6 atoms): 14 to 15 s each on one H100.", "RPBE points that relax a cluster, with the search for lower states (first steps chosen on PET-MAD-S v1.6.0, corrected to them), in the DFT code (110 atoms): 49 s on one H100.", "PBEsol points that relax a cluster, with the search for lower states (first steps chosen on PET-MAD-S v1.6.0, corrected to them), in the DFT code (110 atoms): 41 s on one H100."]}